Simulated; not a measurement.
{"formula": "BaCmSi4N7", "space_group": "P6_3mc", "property": "effective masses", "method": {"name": "r²SCAN without spin–orbit coupling or phonons, as the bare bands' conductivity masses, averaged over each edge's carriers at 300 K", "program": "The DFT code and BoltzTraP2 26.3.1", "known_error": "We have no test on magnets or on f bands, whose masses depend strongly on the functional."}, "notes": ["A carrier's mass is the harmonic mean over directions.", "The distance to the next band is the least at one k-point, among the states within 0.1 eV of the edge.", "The masses are averaged over magnetic domains.", "The moments are held in their order, which a real crystal may have lost at 300 K. Another order, even of nearly the same energy, can halve or double a heavy mass.", "Values are capped at 50 mₑ. A heavier mass is only rough, and the interpolation's noise can make it far too light.", "In reality an actinide's 5f bands are much changed by spin–orbit coupling and by correlation, which are left out, so the figures for any edge that is made of them are only a rough guide.", "The remaining notes are on the crystal's structure and ground state.", "Nearly all the compounds of Cm from which the hull is built are copies of like elements' compounds, so a missing competing phase is likelier than usual.", "The gap in r²SCAN is typically 20 to 30% too narrow, by our tests.", "With spin–orbit coupling a gap in r²SCAN is usually too narrow, so it needn't be nearer the real one than the gap without.", "r²SCAN can choose the wrong magnetic order, or give one to a crystal that really has none."], "caution": "Some of these results are doubtful; see the notes after them.", "values": {"electron_mass_mₑ": 0.5, "electron_masses_by_direction_mₑ": {"in the ab plane": 0.45, "along c": 0.66}, "electron_density_of_states_mass_mₑ": 0.49, "effective_density_of_conduction_states_at_300_K_per_cm3": 8.6e+18, "distance_to_the_next_conduction_band_of_its_spin_eV": 0.3, "hole_mass_mₑ": 2.0, "hole_masses_by_direction_mₑ": {"in the ab plane": 1.3, "along c": "over 50"}, "hole_density_of_states_mass_mₑ": 6.9, "effective_density_of_valence_states_at_300_K_per_cm3": 4.6e+20, "distance_to_the_next_valence_band_of_its_spin_eV": 0.0}, "structure": {"cell": {"a": 6.121, "c": 9.967}, "sites": [["Ba", "2b", "1/3", "2/3", 0], ["Cm", "2b", "1/3", "2/3", 0.3729], ["Si", "2a", 0, 0, 0.4523], ["Si", "6c", 0.1745, 0.8255, 0.6824], ["N", "2a", 0, 0, 0.2621], ["N", "6c", 0.1502, 0.8498, 0.5129], ["N", "6c", 0.4854, 0.5146, 0.7323]], "relaxed_in": "r²SCAN", "starting_structure": "a guess, made by putting other elements into another crystal's structure, with its cell estimated from like compounds, by learned potentials and a fit to DFT's volumes"}, "ground_state": {"method": "r²SCAN", "program": "dft", "energy_above_hull_meV_per_atom": 36, "magnetic_order": "antiferromagnetic"}, "notes_on_the_results": {"notes": ["Holes: 1.31 mₑ in the ab plane and 94 along c, with a harmonic mean of 1.95. Their density-of-states mass, with all bands and valleys, is 6.91 mₑ. At the edge's own wavevector, the next band of its spin lies 0.03 eV lower. Among the states within 0.1 eV of the edge, that vertical distance falls to zero.", "HSE06 puts a band edge in another valley, so the masses may differ from these.", "The magnetic cell is twice as large as the crystal's primitive cell. That folds the bands, so the next band can be the same one, brought from another wavevector.", "The remaining notes are on the crystal's structure and ground state.", "The ground state's band edges weren't searched for again with spin–orbit coupling, so its gap with that may be too wide."]}, "run_times": {"this_property": ["r²SCAN single point with band energies, 9 runs (52 atoms, 72 k-points, spin-polarised): from 87 s (bands at 9 k-points) to 24 min (bands at 250 k-points) on 16 vCPUs, summing to 1.8 h.", "BoltzTraP2, band interpolation and Boltzmann transport (52 atoms, 22 bands, 386 irreducible k-points): 11 s on 4 vCPUs (Intel Xeon).", "Together these used 29 vCPU-hours."]}}